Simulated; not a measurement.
{"title": "F dissolved in W₂C, between its sites and at its vacancies", "series": ["F in conducting carbides, at vacancies", "F in conducting carbides, between the sites", "Light impurities in W₂C, at C vacancies", "Light impurities in W₂C, at W vacancies", "Light impurities in W₂C, between the sites"], "method": "Plane-wave PAW DFT in VASP 6.6.1, in a neutral periodic cell of the ideal crystal, of fixed size, with no spin–orbit coupling. The supercells have no spin, though PBEsol tested the guest's main structures for a moment. The learned potentials PET-MAD-S 1.6 and PET-OMAD-S 1.0 proposed structures and shaped the optimiser's steps, and give none of the values. r²SCAN relaxed them with quicker settings: a coarse 2×2×2 k-mesh, a smearing of 0.2 eV, a cutoff of 400 eV, and softer PAW datasets, some with fewer semicore shells. Those also gave the guest's force constants, by central differences with the host held still. Its final energies are single points at 500 eV, with the recommended or harder datasets, on a 5×5×5 mesh in the coarse mesh's density (Harris's energy), extrapolated from a smearing of 0.1 eV to none. For those each structure was given any symmetry that it had within 0.1 Å, and stretched to those datasets' lattice, which was relaxed at 800 eV. r²SCAN+rVV10, PBEsol and RPBE gave single points at those structures on the coarse mesh, stretched to each one's own lattice (for r²SCAN+rVV10 only to first order, by the pressure), and take r²SCAN's correction for the mesh and its force constants. Each relaxed its own gases and elements.", "search": "Each potential relaxed the guest from starts all over the crystal and within 2.8 Å of each vacancy, and shook the lowest forms. Forms with a neighbour of another element in the vacancy, and the guest at that neighbour's site, were also sought. r²SCAN screened the unlike low ones by single points, and relaxed the likeliest. A lower form can be missed, and the guest meets no other defect or guest. Twenty random cases were searched again, harder and from another seed but with the same potentials. They gave no lower interstitial, and one trap that was 0.04 eV lower. ", "definitions": "A solution energy is that of putting one guest atom in the crystal, in the lowest form found, and is positive where that costs energy. It's static unless it has the zero-point energies, of the guest and the gas alone. At a vacancy the guest may take the empty site or lie beside it, and the removed atom joins its own pure element (diamond; body-centred cubic W), so those energies are lower in a crystal that is poor in that element, and the sites are not for one equilibrium. A binding energy is that gained when an interstitial guest meets a vacancy that is already there. A solubility is the guests per host atom in equilibrium with 1 bar of each named gas, for an ideal gas and guests that don't meet. Above about −2 it only says how far the guest's activity must fall for the solution to be dilute, and any compound that the guest forms with the host would cap it. Values at a temperature count the guest's own harmonic vibrations and its equivalent places, but not the host's vibrations, expansion, melting or changes of phase, which can be worth a decade or two. A relaxation volume is the defect's swelling of the crystal at a fixed shape: the rise in the cell's pressure times its volume, over the bulk modulus for an even scaling of the perfect crystal. A free crystal's can differ much where the crystal is anisotropic or its atoms shift under pressure, and a small one even in sign. The strain energy is roughly what the even swelling would release, and hasn't been taken off.", "known_errors": "We found no sound measurement for this sort of guest and host, so these values are unchecked. In tests, a still finer mesh moved solution and binding energies by up to 0.07 eV (6%) in eight cases, harder datasets at 600 eV by up to 0.04 eV (1%) in six, and a self-consistent density moved five solution energies by up to 0.03 eV (1%). Seventeen metals' vacancies were within 3% of a second program's. The fine mesh's own correction can be 0.6 eV (20 to 60%), so the other methods, which borrow it, aren't wholly independent. The cell's size wasn't tested. Relaxation volumes come from the coarse mesh, and were up to 12% off for five interstitials, and probably about 20% for copper's vacancy, though one doubtful test gave 50%.", "host": {"name": "W₂C", "structure": "ε-Fe₂N type, a hexagonal metal with half its octahedral holes filled", "space_group": "P-31m (162)", "r²SCAN lattice constants, Å": [5.234, 5.234, 4.748], "r²SCAN bulk modulus, under a uniform stretch with no relaxation, GPa": 356, "supercell": "108 sites, about 11 Å or more from their images", "formation energy, eV per atom": {"r²SCAN": -0.01, "r²SCAN+rVV10": -0.01, "PBEsol": -0.07, "RPBE": -0.04}, "r²SCAN mean Bader charges, e": {"W": 0.85, "C": -1.71}}, "forms": {"as an interstitial": {"solution energy, eV": {"from F₂ gas": {"static": {"r²SCAN": -0.09, "r²SCAN+rVV10": -0.17, "PBEsol": 0.42, "RPBE": 0.68}, "with zero-point energies": {"r²SCAN": -0.09, "r²SCAN+rVV10": -0.17, "PBEsol": 0.42, "RPBE": 0.69}}, "from HF, leaving H₂": {"static": {"r²SCAN": 2.74, "r²SCAN+rVV10": 2.65, "PBEsol": 3.22, "RPBE": 3.38}, "with zero-point energies": {"r²SCAN": 2.66, "r²SCAN+rVV10": 2.57, "PBEsol": 3.14, "RPBE": 3.3}}}, "agreement": "r²SCAN, r²SCAN+rVV10, PBEsol and RPBE put the static solution energy from F₂ gas from -0.17 to 0.68 eV, a spread of 944% of r²SCAN's value, and differ on its sign.", "log₁₀ of the solubility in this form": {"under F₂": {"100 °C": {"r²SCAN": -3.4, "r²SCAN+rVV10": -2.3, "PBEsol": -10.3, "RPBE": -13.9}, "400 °C": {"r²SCAN": -3.8, "r²SCAN+rVV10": -3.2, "PBEsol": -7.6, "RPBE": -9.6}, "800 °C": {"r²SCAN": -3.9, "r²SCAN+rVV10": -3.5, "PBEsol": -6.3, "RPBE": -7.6}}, "under HF and H₂": {"100 °C": {"r²SCAN": -40.8, "r²SCAN+rVV10": -39.7, "PBEsol": -47.4, "RPBE": -49.6}, "400 °C": {"r²SCAN": -24.7, "r²SCAN+rVV10": -24.1, "PBEsol": -28.3, "RPBE": -29.6}, "800 °C": {"r²SCAN": -17.1, "r²SCAN+rVV10": -16.7, "PBEsol": -19.4, "RPBE": -20.2}}}, "r²SCAN's lowest form": {"form": "The guest lies 2.11 Å from the nearest site, which is one of W.", "guest's nearest atoms' distances, Å": {"C": [2.4, 2.4, 2.93, 2.93, 2.93, 2.93, 2.93, 2.93], "W": [2.43, 2.43, 2.43, 2.43, 2.43, 2.43]}, "guest's Bader charge, e": -0.84, "guest's Bader volume, Å³": 8.7, "quanta of the guest's vibrations, meV": [13, 13, 45], "relaxation volume, Å³": 7.3, "strain energy of the fixed cell, eV": 0.04, "atoms around the guest (x y z from it, Å)": "C 0.00 0.00 -2.40; C 0.00 0.00 2.40; W 0.98 -1.70 1.43; W -1.96 0.00 1.43; W -0.98 -1.70 -1.43; W 0.98 1.70 1.43; W 1.96 0.00 -1.43; W -0.98 1.70 -1.43; C 2.54 1.47 0.00; C 0.00 2.93 0.00; C 0.00 -2.93 0.00; C -2.54 -1.47 0.00; C 2.54 -1.47 0.00; C -2.54 1.47 0.00"}}, "at the C vacancy": {"site": "C has 2 kinds of site, and its lowest vacancy found is on the Wyckoff site 2d alone, and on the site 1a with the guest, so the binding energy includes that move.", "lone vacancy's formation energy, eV": {"r²SCAN": 0.09, "r²SCAN+rVV10": 0.1, "PBEsol": 0.18, "RPBE": 0.08}, "solution energy, with the making of the vacancy, eV": {"from F₂ gas": {"static": {"r²SCAN": -0.1, "r²SCAN+rVV10": -0.14, "PBEsol": 0.61, "RPBE": 0.68}, "with zero-point energies": {"r²SCAN": -0.09, "r²SCAN+rVV10": -0.12, "PBEsol": 0.63, "RPBE": 0.71}}, "from HF, leaving H₂": {"static": {"r²SCAN": 2.72, "r²SCAN+rVV10": 2.68, "PBEsol": 3.41, "RPBE": 3.38}, "with zero-point energies": {"r²SCAN": 2.66, "r²SCAN+rVV10": 2.62, "PBEsol": 3.34, "RPBE": 3.32}}}, "binding energy, eV": {"static": {"r²SCAN": 0.11, "r²SCAN+rVV10": 0.06, "PBEsol": -0.01, "RPBE": 0.08}, "with zero-point energies": {"r²SCAN": 0.09, "r²SCAN+rVV10": 0.05, "PBEsol": -0.02, "RPBE": 0.06}}, "agreement": "r²SCAN, r²SCAN+rVV10, PBEsol and RPBE put the static binding energy from -0.01 to 0.11 eV, a spread of 109% of r²SCAN's value, and differ on its sign.", "log₁₀ of the vacancies per host atom that would trap half of the guests": {"100 °C": {"r²SCAN": -1.6, "r²SCAN+rVV10": -1.1, "PBEsol": -0.1, "RPBE": -1.3}, "400 °C": {"r²SCAN": -1.0, "r²SCAN+rVV10": -0.7, "PBEsol": -0.2, "RPBE": -0.8}, "800 °C": {"r²SCAN": -0.7, "r²SCAN+rVV10": -0.5, "PBEsol": -0.2, "RPBE": -0.6}}, "in r²SCAN": {"form": "The guest lies 1.85 Å from the nearest site, which is one of C. Site with no atom of its own within 0.7 Å: C (1.9 Å from the guest).", "guest's nearest atoms' distances, Å": {"W": [2.24, 2.24, 2.24, 2.73, 2.73, 2.73], "C": [2.78]}, "guest's Bader charge, e": -0.84, "guest's Bader volume, Å³": 9.1, "quanta of the guest's vibrations, meV": [33, 35, 35], "relaxation volume, Å³": 4.6, "strain energy of the fixed cell, eV": 0.02, "atoms around the guest (x y z from it, Å)": "W -1.02 -1.77 -0.92; W 2.04 0.00 -0.92; W -1.02 1.77 -0.92; W 0.97 -1.68 1.91; W -1.94 0.00 1.91; W 0.97 1.68 1.91; C 0.00 0.00 2.78; C 2.56 1.48 0.51; C 0.00 2.96 0.51; C 0.00 -2.96 0.51; C -2.56 -1.48 0.51; C 2.56 -1.48 0.51; C -2.56 1.48 0.51; W 0.83 -1.43 -3.04; W -1.65 0.00 -3.04; W 0.83 1.43 -3.04"}}, "at the W vacancy": {"lone vacancy's formation energy, eV": {"r²SCAN": 1.37, "r²SCAN+rVV10": 1.54, "PBEsol": 1.87, "RPBE": 1.39}, "solution energy, with the making of the vacancy, eV": {"from F₂ gas": {"static": {"r²SCAN": -0.66, "r²SCAN+rVV10": -0.61, "PBEsol": 0.2, "RPBE": 0.1}, "with zero-point energies": {"r²SCAN": -0.64, "r²SCAN+rVV10": -0.58, "PBEsol": 0.23, "RPBE": 0.13}}, "from HF, leaving H₂": {"static": {"r²SCAN": 2.16, "r²SCAN+rVV10": 2.21, "PBEsol": 3.0, "RPBE": 2.79}, "with zero-point energies": {"r²SCAN": 2.11, "r²SCAN+rVV10": 2.16, "PBEsol": 2.95, "RPBE": 2.74}}}, "binding energy, eV": {"static": {"r²SCAN": 1.95, "r²SCAN+rVV10": 1.98, "PBEsol": 2.09, "RPBE": 1.97}, "with zero-point energies": {"r²SCAN": 1.92, "r²SCAN+rVV10": 1.95, "PBEsol": 2.07, "RPBE": 1.95}}, "agreement": "r²SCAN, r²SCAN+rVV10, PBEsol and RPBE put the static binding energy from 1.95 to 2.09 eV, a spread of 7% of r²SCAN's value.", "log₁₀ of the vacancies per host atom that would trap half of the guests": {"100 °C": {"r²SCAN": -26.3, "r²SCAN+rVV10": -26.8, "PBEsol": -28.3, "RPBE": -26.7}, "400 °C": {"r²SCAN": -14.6, "r²SCAN+rVV10": -14.9, "PBEsol": -15.7, "RPBE": -14.8}, "800 °C": {"r²SCAN": -9.2, "r²SCAN+rVV10": -9.4, "PBEsol": -9.9, "RPBE": -9.3}}, "in r²SCAN": {"form": "The guest lies 1.33 Å from the nearest site, which is one of W. Site with no atom of its own within 0.7 Å: W (1.3 Å from the guest).", "guest's nearest atoms' distances, Å": {"W": [2.08, 2.3, 2.3], "C": [2.34]}, "guest's Bader charge, e": -0.76, "guest's Bader volume, Å³": 9.4, "quanta of the guest's vibrations, meV": [29, 35, 58], "relaxation volume, Å³": 0.4, "strain energy of the fixed cell, eV": 0.0, "atoms around the guest (x y z from it, Å)": "W 0.80 1.39 1.32; W 0.56 -1.97 1.04; W -1.99 -0.50 1.04; C -1.17 -2.02 -0.10; C 1.49 -0.42 2.25; C -1.11 1.08 2.25; C 1.48 -0.43 -2.37; C -1.11 1.07 -2.37; W 2.44 1.05 -1.26; W -0.31 2.64 -1.26; C 1.51 2.61 -0.20; W -2.88 1.12 -1.27; W 2.41 -1.93 -1.27; W 3.22 -0.39 1.08; W -1.95 2.59 1.08; W -0.25 -0.43 3.44"}}}, "run_times": ["a perfect crystal, relaxed in r²SCAN in VASP, 4 runs (1 to 9 atoms): 68 to 2,898 s each on 32 vCPUs (AMD EPYC).", "a perfect crystal, relaxed in PBEsol in VASP, 3 runs (1 to 9 atoms): 49 to 1,292 s each on 32 vCPUs (AMD EPYC, Intel Xeon).", "a perfect crystal, relaxed in RPBE in VASP, 3 runs (1 to 9 atoms): 35 to 845 s each on 32 vCPUs (AMD EPYC, Intel Xeon).", "a perfect crystal, relaxed in r²SCAN+rVV10 in VASP, 3 runs (1 to 9 atoms): 68 to 3,375 s each on 32 vCPUs (AMD EPYC, Intel Xeon).", "a reference gas, relaxed in r²SCAN in VASP, with its vibrations, 3 runs (2 atoms): 197 to 355 s each on 16 vCPUs (AMD EPYC, Intel Xeon).", "a reference gas, relaxed in PBEsol in VASP, with its vibrations, 3 runs (2 atoms): 142 to 195 s each on 16 vCPUs (AMD EPYC, Intel Xeon).", "a reference gas, relaxed in RPBE in VASP, with its vibrations, 3 runs (2 atoms): 90 to 153 s each on 16 vCPUs (AMD EPYC).", "a reference gas, relaxed in r²SCAN+rVV10 in VASP, with its vibrations, 3 runs (2 atoms): 550 to 829 s each on 16 vCPUs (AMD EPYC).", "single points in r²SCAN and r²SCAN+rVV10 in VASP, with Bader charges by critic2, and r²SCAN's levels on the fine mesh, 8 runs (107 to 109 atoms): 2,385 to 7,503 s each on 32 vCPUs (AMD EPYC).", "a PBEsol single point in VASP, on the coarse mesh, 8 runs (107 to 109 atoms): 502 to 1,206 s each on 16 vCPUs (AMD EPYC, Intel Xeon).", "a RPBE single point in VASP, on the coarse mesh, 8 runs (107 to 109 atoms): 711 to 1,179 s each on 16 vCPUs (AMD EPYC, Intel Xeon).", "a search for forms and paths with the learned potential PET-MAD-S 1.6, which only proposes structures (109 atoms): 926 s on 8 vCPUs (AMD EPYC).", "a search for forms and paths with the learned potential PET-OMAD-S 1.0, which only proposes structures (109 atoms): 852 s on 8 vCPUs (AMD EPYC).", "the choice of the next runs, with any further paths from the learned potential PET-MAD-S 1.6, 7 runs: 2 to 242 s each on 4 vCPUs (AMD EPYC, Intel Xeon).", "a r²SCAN single point in VASP, to screen a proposed structure, 46 runs (107 to 109 atoms): 499 to 1,311 s each on 16 vCPUs (AMD EPYC, Intel Xeon).", "a r²SCAN relaxation in VASP, with the guest's force constants, 3 runs (108 to 109 atoms): 1,703 to 3,301 s each on 32 vCPUs (AMD EPYC, Intel Xeon).", "a r²SCAN search for a saddle in VASP, with the guest's force constants and a descent to its ends, 4 runs (109 atoms): 1,534 to 7,896 s each on 32 vCPUs (AMD EPYC).", "a r²SCAN search for a saddle in VASP, from an elastic band, with the guest's force constants and a descent to its ends (109 atoms): 5,451 s on 32 vCPUs (Intel Xeon).", "PBEsol single points in VASP, with and without spin, 4 runs (108 to 109 atoms): 1,729 to 1,835 s each on 16 vCPUs (AMD EPYC).", "a search for single sites' forms with the learned potential PET-MAD-S 1.6, which only proposes structures, 2 runs (107 atoms): 617 to 965 s each on 4 vCPUs (AMD EPYC).", "a search for single sites' forms with the learned potential PET-OMat-S 1.0, which only proposes structures, 2 runs (107 atoms): 486 to 820 s each on 4 vCPUs (AMD EPYC).", "a r²SCAN relaxation in VASP, 3 runs (107 atoms): 1,054 to 1,971 s each on 32 vCPUs (AMD EPYC).", "a search for the guest's forms at a vacancy with the learned potential PET-MAD-S 1.6, which only proposes structures, 4 runs (108 atoms): 350 to 567 s each on 8 vCPUs (AMD EPYC).", "a search for the guest's forms at a vacancy with the learned potential PET-OMAD-S 1.0, which only proposes structures, 2 runs (108 atoms): 330 to 502 s each on 8 vCPUs (AMD EPYC)."]}